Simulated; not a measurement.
{"formula": "LaYRu4P4", "space_group": "P4/mmm", "property": "orbital make-up of the electronic states", "method": {"name": "r²SCAN, with Löwdin's projections of the states", "program": "our DFT code", "known_error": "In our tests on 61 crystals, our DFT code and VASP agreed within 0.05 eV on a centre and 1 point on a share nine times in ten, but another choice of orbitals often changes a share by 10 to 60% of itself, and typically moves a centre by 0.1 eV, or by 0.3 for an early metal's d and 0.7 for a metal's p."}, "notes": ["Our DFT code projects the states on free atoms' orbitals, made orthogonal by Löwdin's method, and our own script averages over energy, so counts and shares are approximate.", "A shell's centre is the mean energy of the middle 80% of its filled states, over all its element's atoms, and its marks are the means around their 10% and 90% points. Its count includes its share of the bonds, so a formally empty shell has one too.", "Energies are from the Fermi level, and states are counted down to −12 eV, or −17 for La 5d, Y 4d and P 3p. A shell may have gaps between its marks, so its centre is a mean and needn't be a level. Weight in a distant band can pull a mark far out, and the centre too.", "Densities of states are of both spins, and are converged to about 5%, except beside narrow peaks and in dips. Those at the Fermi level are averaged over about 0.1 eV, so beside a steep edge they take in its tail.", "The rest of the states lies in shells that aren't named, such as most elements' outer s, or in no orbital, as between the atoms. Most metals' empty p shells aren't projected on, so their neighbours' counts and shares take in part of that weight.", "The d shells of La and Y are wide enough to take in part of the neighbours' states, so their weight in the filled states and at the Fermi level can be too high.", "The f shell of La is empty in the free atom, so its count is mixed in from other states, and its weight in the filled states and at the Fermi level depends much on the projection."], "structure": {"cell": {"a": 4.028, "c": 10.289}, "sites": [["La", "1a", 0, 0, 0], ["Y", "1d", 0.5, 0.5, 0.5], ["Ru", "4i", 0, 0.5, 0.2688], ["P", "2g", 0, 0, 0.3807], ["P", "2h", 0.5, 0.5, 0.1544]], "relaxed_in": "r²SCAN", "starting_structure": "a guess, made by putting other elements into another crystal's structure, and relaxing or resizing it with learned potentials"}, "values": {"filled_shells": {"La 5d": {"electrons_per_atom": 2.1, "centre_eV": -2.94, "lower_mark_eV": null, "upper_mark_eV": -0.4}, "La 4f": {"electrons_per_atom": 0.2, "centre_eV": -1.78, "lower_mark_eV": -5.4, "upper_mark_eV": -0.2}, "Y 4d": {"electrons_per_atom": 2.1, "centre_eV": -3.35, "lower_mark_eV": null, "upper_mark_eV": -0.5}, "Ru 4d": {"electrons_per_atom": 7.4, "centre_eV": -3.27, "lower_mark_eV": -6.2, "upper_mark_eV": -1.2}, "P 3p": {"electrons_per_atom": 3.4, "centre_eV": -5.16, "lower_mark_eV": -6.9, "upper_mark_eV": -2.3}}, "states_at_the_fermi_level_per_eV_per_atom": 0.37, "mean_states_per_eV_per_atom_in_ranges_from_the_fermi_level": {"−1.5 to 0 eV": 0.51, "−0.3 to 0 eV": 0.34, "0 to 0.3 eV": 0.38, "0 to 1.5 eV": 0.59}, "shares_at_the_fermi_level_percent": {"Ru 4d": 42, "P 3p": 17, "Y 4d": 13, "La 5d": 11, "La 4f": 4, "the rest": 14}, "states_at_the_fermi_level_per_eV_per_atom_of_its_element": {"La 5d": 0.39, "La 4f": 0.14, "Y 4d": 0.46, "Ru 4d": 0.38, "P 3p": 0.16}}, "ground_state": {"method": "r²SCAN", "program": "our DFT code", "energy_above_hull_meV_per_atom": 0, "magnetic_order": "none"}, "notes_on_the_results": {"notes": ["Part of La 5d lies far down, among the s bands, which pull its lower mark down to −8.6 eV, so that isn't given as a value.", "Part of Y 4d lies far down, among the s bands, which pull its lower mark down to −9.5 eV, so that isn't given as a value.", "Within 1.5 eV of the Fermi level the density of states, per eV and atom and averaged over about 0.1 eV, is highest (1.15) at +1.30 eV. Within 1.5 eV of the Fermi level it is lowest (0.32) at −0.10 eV."]}, "run_times": {"this_property": ["Our DFT code, r²SCAN single point with density of states (10 atoms, 324 k-points, 1,792-point k-mesh for the density of states): 11 s on 16 vCPUs (AMD EPYC)."]}}